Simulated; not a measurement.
{"material": "P2/c Lu₂WO₆(001) on Fd-3m Si(110)", "family": "junctions of semiconductors and insulators", "design": {"substrate": "Si", "film": "Lu2WO6", "fit": 1}, "method": "One abrupt interface between two stoichiometric slabs in vacuum, at 0 K, with the film strained to the substrate. Indices are on the axes of each space group's standard setting. Each crystal was relaxed beforehand in r²SCAN+rVV10 in VASP. The learned potential PET-MAD ranked its faces and endings, and with D3 chose the arrangement, and but for magnetic metals and some other magnets set the film's thinning and inner displacements and each slab's far face, which DFT holds as they are. r²SCAN+rVV10 in our DFT code (PAW, 480 eV, dipole correction) relaxed up to 6 Å on each side of the interface, and the same atoms of each slab alone, for up to three pairs of endings. The values are those of the pair with the highest work of separation less the cost of its two cuts, which is the potential's less what the bare slabs gain in DFT. Band edges are those of the unstrained bulk crystals in HSE06, plus any spin–orbit shift from r²SCAN in VASP, lined up by the atoms' potentials in each slab's middle, and followed to the interface along any field there.", "check_against_measurements": {"summary": "The valence offsets were compared with published measurements on 103 pairs, whatever face was measured, and the conduction offsets on 40, many of them derived from measured gaps. They were 0.91 and 0.93 eV off (root mean square). Half of the valence offsets were within 0.38 eV, but 19 missed by over 1 eV, and the worst by 3.9 eV. Sorted afterwards, those with a face that is said to be made neutral by a partly filled plane, or with a warning of a field, did no better than predicting no change, and those with a gap of over 6 eV were about 1.2 eV off. The work and the dipole are unchecked. About a fifth of the library was added after this comparison: most of its magnets, ordered alloys and semimetals, every crystal of over 24 atoms, and those with Pr, Nd or a noble gas.", "properties": {"valence offset": {"bar": "missed, with a mean error in a change of 0.92 eV, against a bar of 0.35 and 1.76 for predicting no change", "least_change_taken_as_resolved": "0.95 eV"}, "conduction offset": {"bar": "missed, with a mean error in a change of 0.70 eV, against a bar of 0.35 and 1.42 for predicting no change", "least_change_taken_as_resolved": "0.95 eV"}}}, "known_limit": "Where our DFT code holds a lanthanide's 4f shell in the core, it uses pslibrary's PAW files with an added f projector. That projector was set by agreement with VASP, so a repeat in VASP isn't wholly independent. Our DFT code often warns that a k-mesh, which is shifted off Γ, lacks the crystal's symmetry. For 107 bulk crystals with that warning, the HSE06 gaps were within 0.1 eV of VASP's. Its effect on the slabs is untested.", "warnings": ["The 4f electrons of Lu are held in the core, as for a trivalent atom, by pslibrary's PAW files with an added f projector that was set by agreement with VASP.", "Only those faces of Lu₂WO₆ that have small cells were tried, so it may have one of lower energy.", "Nothing tests how far the two crystals would react in time, or whether this interface could be grown. Other faces, endings or oxygen contents can give very different values."], "caution": "Some of these results are doubtful; see the notes after them.", "substrate": {"formula": "Si", "space_group": "Fd-3m", "lattice_lengths_A": [5.431, 5.431, 5.431], "face": "(110)", "cells_in_the_ending": 1, "outer_planes_before_relaxing": "Si₂, Si₂ at 1.9 Å", "hse06_gap_eV": 1.12, "r2scan_rvv10_gap_without_spin_orbit_coupling_eV": 0.72, "spin_orbit_coupling_included": false, "bare_ionisation_energy_eV": 5.53, "bare_electron_affinity_eV": 4.41}, "film": {"formula": "Lu2WO6", "space_group": "P2/c", "lattice_lengths_A": [7.454, 5.209, 11.105], "face": "(001)", "cells_in_the_ending": 1, "outer_planes_before_relaxing": "LuO₂, WO₂ at 0.6 Å, Lu₂O₂ at 2.0 Å, O₂ at 2.4 Å", "on_the_relaxed_bare_face": "each element's outermost atom lies at a depth of 0.0 Å for O, 0.2 Å for Lu and 0.7 Å for W", "note": "The lattice lengths are the unstrained crystal's, and the bare levels the strained film's.", "hse06_gap_eV": 4.74, "r2scan_rvv10_gap_without_spin_orbit_coupling_eV": 3.73, "spin_orbit_coupling_included": true, "bare_ionisation_energy_eV": 7.8, "bare_electron_affinity_eV": 3.06}, "fit": "1 cell of Lu₂WO₆(001) on 2 of Si(110), with [010] along [001], in 41.7 Å² and 124 atoms; the film is strained by +4.3% and +3.0% in the plane and −2.5% along its normal", "values": {"valence_offset_eV": -3.75, "conduction_offset_eV": -0.12, "work_of_separation_J_per_m2": 2.08, "shortest_distance_across_A": 1.69, "interface_dipole_eV": -1.47, "alignment": "between types I and II, as the two conduction edges are nearly level"}, "standard_errors": {}, "definitions": {"valence_offset_eV": "The film's valence edge less the substrate's.", "conduction_offset_eV": "The film's conduction edge less the substrate's.", "work_of_separation_J_per_m2": "The energy to part the interface into two relaxed slabs, with the film still strained.", "shortest_distance_across_A": "The shortest distance between an atom of the substrate and one of the film.", "interface_dipole_eV": "How far joining raises the film's levels against the substrate's, from where a common vacuum level puts them."}, "search": ["the learned potential PET-MAD, with D3's dispersion, relaxed 32 placings of 2 pairs of endings, and has a work of separation of 2.13 J/m² for this one", "Si ends, before relaxing and in one cell of its face, in Si₂, Si₂ at 1.9 Å", "Lu₂WO₆ ends, before relaxing and in one cell of its face, in LuO₂, WO₂ at 0.6 Å, Lu₂O₂ at 2.0 Å, O₂ at 2.4 Å", "the far face of Si, away from the interface, is capped with hydrogen, which the count of atoms includes"], "other_endings": ["in the same DFT with Lu₂WO₆ ending in O, LuO at 1.3 Å, WO₂ at 1.7 Å, Lu₂O₂ at 3.1 Å (the cut goes through a plane of LuO₂, and leaves it partly filled, with O), which ranks 0.30 J/m² behind: valence offset −4.07 eV, conduction offset −0.45 eV, dipole −1.72 eV and work of separation 1.78 J/m², with a bare ionisation energy of 7.87 eV for Lu₂WO₆ and O–Si nearest across (its joined cell's furthest atom, of O, moved 0.73 Å; less sure, for states deep in a bare slab's gap)"], "bonding": "shortest distance across 1.69 Å (O–Si, the film's atom first); contacts within 1.17 times their covalent radii and 0.7 Å of both atoms' shortest: O–Si 4.8 per nm² at 1.69–1.72 Å, W–Si 2.4 per nm² at 2.63 Å, Lu–Si 2.4 per nm² at 2.73 Å", "structure": {"cell_A": [[0.0, 5.431, 0.0], [-7.681, 0.0, 0.0], [0.0, 0.0, 57.6]], "symbols": "Si Si Si Si Si Si Si Si Si Si Si Si Si Si Si Si Si Si Si Si Si Si Si Si H H Si Si Si Si Si Si Si Si Si Si Si Si Si Si Si Si Si Si Si Si Si Si Si Si H H O O Lu O W O O O Lu Lu O O W O O Lu O O O O Lu O W O O O Lu Lu O O W O O Lu O O O O Lu O W O O O Lu Lu O O W O O Lu O O O O Lu O W O O O Lu Lu O O W O O Lu O O", "substrate_atoms": 52, "positions_from_the_learned_potential_A": [[-3.83, 1.35, 8.16], [-1.91, 0.02, 8.16], [-1.91, 4.08, 10.06], [-3.83, 2.72, 10.06], [-3.84, 1.36, 11.97], [-1.92, 0.0, 11.97], [-1.92, 4.07, 13.88], [-3.84, 2.72, 13.88], [-3.84, 1.36, 15.8], [-1.92, 0.0, 15.8], [-1.92, 4.07, 17.73], [-3.84, 2.72, 17.73], [-3.84, 1.36, 19.65], [-1.92, 0.0, 19.65], [-1.92, 4.07, 21.57], [-3.84, 2.72, 21.57], [-3.84, 1.36, 23.49], [-1.92, 0.0, 23.49], [-1.93, 4.06, 25.4], [-3.86, 2.72, 25.37], [-3.82, 1.34, 27.24], [-1.91, 5.43, 27.3], [-1.89, 4.19, 29.31], [-3.78, 2.89, 28.91], [-3.83, 2.22, 6.94], [-1.91, 4.58, 6.94], [-7.67, 1.35, 8.16], [-5.75, 0.02, 8.16], [-5.75, 4.08, 10.06], [-7.67, 2.72, 10.06], [-7.68, 1.36, 11.97], [-5.76, 0.0, 11.97], [-5.76, 4.07, 13.88], [0.0, 2.72, 13.88], [0.0, 1.36, 15.8], [-5.76, 0.0, 15.8], [-5.76, 4.07, 17.73], [0.0, 2.72, 17.73], [0.0, 1.36, 19.65], [-5.76, 0.0, 19.65], [-5.76, 4.07, 21.57], [-7.68, 2.72, 21.57], [-7.68, 1.36, 23.49], [-5.76, 0.0, 23.49], [-5.76, 4.11, 25.47], [-7.67, 2.74, 25.38], [-0.02, 1.35, 27.26], [-5.77, 0.04, 27.45], [-5.81, 3.89, 29.26], [-0.05, 2.63, 29.18], [-7.67, 2.22, 6.94], [-5.75, 4.58, 6.94], [-5.28, 1.77, 50.55], [-1.51, 3.31, 50.62], [-4.44, 5.39, 50.38], [-2.17, 0.39, 50.33], [-0.64, 4.72, 49.96], [-6.67, 4.63, 50.66], [-3.89, 3.71, 48.95], [-0.13, 0.89, 48.79], [-5.92, 2.38, 48.7], [-2.21, 2.07, 48.79], [-4.27, 0.81, 48.38], [-0.46, 3.7, 48.39], [-3.88, 4.71, 47.19], [-5.67, 4.26, 47.23], [-2.21, 0.43, 47.12], [-0.05, 5.24, 46.81], [-2.81, 3.22, 46.78], [-6.38, 1.53, 46.55], [-4.1, 5.34, 45.44], [-7.66, 3.58, 45.31], [-2.75, 1.68, 45.19], [-0.64, 0.95, 44.93], [-6.6, 2.12, 44.82], [-4.85, 2.68, 44.82], [-2.36, 3.24, 43.68], [-6.23, 0.66, 43.6], [-4.52, 4.41, 43.39], [-0.68, 4.72, 43.39], [-2.82, 0.62, 43.18], [-6.66, 3.25, 43.09], [-2.39, 2.13, 41.98], [-4.17, 2.58, 41.99], [-0.72, 0.98, 41.87], [-6.26, 1.69, 41.59], [-1.3, 3.6, 41.49], [-4.94, 5.28, 41.35], [-2.61, 1.58, 40.21], [-6.26, 3.27, 40.07], [-1.3, 5.18, 39.97], [-6.83, 0.47, 39.7], [-5.17, 4.74, 39.58], [-3.39, 4.28, 39.57], [-0.89, 3.62, 38.47], [-4.74, 0.81, 38.38], [-3.04, 2.46, 38.17], [-6.88, 2.14, 38.16], [-1.32, 0.77, 37.96], [-5.2, 3.63, 37.87], [-0.95, 4.75, 36.74], [-2.71, 4.19, 36.74], [-6.92, 0.49, 36.63], [-4.81, 5.19, 36.36], [-7.58, 3.29, 36.25], [-3.47, 1.54, 36.12], [-1.13, 5.32, 34.97], [-4.71, 3.63, 34.8], [-7.5, 1.67, 34.76], [-5.37, 1.01, 34.43], [-3.67, 2.15, 34.38], [-1.89, 2.63, 34.37], [-6.97, 3.28, 33.18], [-3.26, 0.59, 33.17], [-1.58, 4.38, 32.9], [-5.31, 4.82, 32.85], [-7.52, 0.6, 32.64], [-3.67, 3.22, 32.62], [-6.99, 2.15, 31.63], [-1.21, 2.58, 31.64], [-5.39, 1.27, 31.36], [-3.07, 1.6, 31.23], [-6.05, 3.99, 30.94], [-2.07, 5.11, 30.7]], "relaxed_positions_A": [[-3.83, 1.35, 8.16], [-1.91, 0.02, 8.16], [-1.91, 4.08, 10.06], [-3.83, 2.72, 10.06], [-3.84, 1.36, 11.97], [-1.92, 0.0, 11.97], [-1.92, 4.07, 13.88], [-3.84, 2.72, 13.88], [-3.84, 1.36, 15.8], [-1.92, 0.0, 15.8], [-1.92, 4.07, 17.73], [-3.84, 2.72, 17.73], [-3.84, 1.36, 19.65], [-1.92, 0.0, 19.65], [-1.92, 4.07, 21.57], [-3.84, 2.72, 21.57], [-3.84, 1.36, 23.49], [-1.92, 0.0, 23.49], [-1.92, 4.06, 25.41], [-3.85, 2.72, 25.37], [-3.8, 1.36, 27.26], [-1.89, 5.44, 27.32], [-1.9, 4.21, 29.32], [-3.77, 2.88, 28.96], [-3.83, 2.22, 6.94], [-1.91, 4.58, 6.94], [-7.67, 1.35, 8.16], [-5.75, 0.02, 8.16], [-5.75, 4.08, 10.06], [-7.67, 2.72, 10.06], [-7.68, 1.36, 11.97], [-5.76, 0.0, 11.97], [-5.76, 4.07, 13.88], [0.0, 2.72, 13.88], [0.0, 1.36, 15.8], [-5.76, 0.0, 15.8], [-5.76, 4.07, 17.73], [0.0, 2.72, 17.73], [0.0, 1.36, 19.65], [-5.76, 0.0, 19.65], [-5.76, 4.07, 21.57], [-7.68, 2.72, 21.57], [-7.68, 1.36, 23.49], [-5.76, 0.0, 23.49], [-5.75, 4.12, 25.48], [-7.66, 2.75, 25.38], [-0.0, 1.35, 27.24], [-5.75, 0.05, 27.47], [-5.81, 3.89, 29.27], [-0.06, 2.67, 29.14], [-7.67, 2.22, 6.94], [-5.75, 4.58, 6.94], [-5.29, 1.78, 50.51], [-1.53, 3.31, 50.58], [-4.46, 5.4, 50.34], [-2.18, 0.4, 50.28], [-0.65, 4.73, 49.91], [-6.69, 4.64, 50.62], [-3.91, 3.71, 48.91], [-0.15, 0.89, 48.75], [-5.93, 2.38, 48.66], [-2.22, 2.08, 48.75], [-4.29, 0.81, 48.33], [-0.47, 3.7, 48.35], [-3.89, 4.71, 47.15], [-5.68, 4.26, 47.19], [-2.22, 0.43, 47.08], [-0.07, 5.24, 46.77], [-2.83, 3.23, 46.74], [-6.39, 1.53, 46.51], [-4.11, 5.34, 45.4], [-7.68, 3.59, 45.26], [-2.76, 1.68, 45.15], [-0.66, 0.95, 44.88], [-6.62, 2.12, 44.77], [-4.86, 2.68, 44.78], [-2.37, 3.24, 43.64], [-6.24, 0.66, 43.56], [-4.53, 4.42, 43.35], [-0.69, 4.73, 43.35], [-2.83, 0.62, 43.14], [-6.68, 3.25, 43.05], [-2.4, 2.13, 41.94], [-4.18, 2.58, 41.95], [-0.74, 0.98, 41.83], [-6.27, 1.69, 41.55], [-1.31, 3.6, 41.45], [-4.96, 5.29, 41.31], [-2.62, 1.58, 40.17], [-6.27, 3.27, 40.03], [-1.31, 5.18, 39.93], [-6.85, 0.47, 39.65], [-5.18, 4.74, 39.54], [-3.4, 4.28, 39.53], [-0.91, 3.62, 38.42], [-4.75, 0.81, 38.34], [-3.06, 2.46, 38.13], [-6.89, 2.15, 38.12], [-1.34, 0.78, 37.92], [-5.22, 3.63, 37.83], [-0.97, 4.75, 36.7], [-2.72, 4.19, 36.7], [-6.93, 0.5, 36.59], [-4.82, 5.19, 36.32], [-7.59, 3.29, 36.2], [-3.48, 1.54, 36.08], [-1.15, 5.31, 34.94], [-4.75, 3.64, 34.8], [-7.52, 1.66, 34.71], [-5.39, 1.01, 34.42], [-3.7, 2.15, 34.33], [-1.9, 2.62, 34.34], [-7.02, 3.27, 33.17], [-3.28, 0.55, 33.17], [-1.57, 4.35, 32.87], [-5.35, 4.81, 32.85], [-7.51, 0.58, 32.67], [-3.7, 3.2, 32.62], [-7.01, 2.13, 31.61], [-1.24, 2.52, 31.66], [-5.41, 1.22, 31.38], [-3.09, 1.54, 31.24], [-6.06, 3.93, 30.97], [-2.07, 5.08, 30.75]], "largest_force_eV_per_A": 0.022}, "notes_on_the_results": {"warnings": ["Alone, the slab of Si has states deep in its gap, as a face that isn't fully reconstructed does. Its bare levels, the dipole and the work may therefore be far from a real surface's, and so may the line-up where the crystals hardly bond.", "In the slab of Lu₂WO₆, the elements' potentials have shifted from the bulk's by amounts that differ by 0.45 eV, and their mean places its edges."]}, "run_times": ["structure search with the learned potential PET-MAD and D3 (124 atoms): 276 s on 16 vCPUs (Intel Xeon).", "r²SCAN+rVV10 potentials and edges of a bulk crystal in our DFT code (2 atoms): 5 s on 16 vCPUs (Intel Xeon).", "HSE06 band edges of a bulk crystal in our DFT code (2 atoms): 6 s on 16 vCPUs (Intel Xeon).", "r²SCAN+rVV10 potentials and edges of a bulk crystal in our DFT code (36 atoms): 31 s on 16 vCPUs (AMD EPYC).", "HSE06 band edges of a bulk crystal in our DFT code (36 atoms): 98 s on 60 vCPUs (AMD EPYC).", "r²SCAN+rVV10 relaxation of a slab in our DFT code, 4 runs (72 to 124 atoms): 228 to 1,208 s each on 16 vCPUs (AMD EPYC).", "r²SCAN+rVV10 single point of a slab in our DFT code, 4 runs (72 to 124 atoms): 83 to 650 s each on 16 vCPUs (AMD EPYC).", "r²SCAN+rVV10 relaxation of a slab in our DFT code (52 atoms): 32 s on 16 vCPUs (AMD EPYC).", "r²SCAN+rVV10 single point of a slab in our DFT code (52 atoms): 12 s on 16 vCPUs (AMD EPYC)."]}